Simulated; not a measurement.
{"formula": "Gd5Pd2O12", "space_group": "C2/m", "property": "magnetic ground state among collinear orders", "method": {"name": "r²SCAN", "program": "dft", "known_error": "On compounds whose moments are Gd's in our tests, it told rightly whether a magnet has a net moment or is an antiferromagnet in 74 of 88, and gave a net moment to 14 of the 68 antiferromagnets. Its competing phases and elements may have used any of our builds. Put on one zero, their energies agreed within 0.13 meV per atom in nine of ten, but about one magnetic run in fifty ended in another state."}, "notes": ["The moments are spins alone, and a site's is that within a sphere whose radius is about 0.4 of its atom's shortest bond.", "A label such as Gd1 counts that element's sites, in the structure's order.", "The polarisation is averaged over about 0.1 eV.", "Without a U, r²SCAN can turn an insulating oxide or halide with moments into a metal.", "r²SCAN can choose the wrong magnetic order in a metal."], "caution": "Some of these results are doubtful; see the notes after them.", "structure": {"cell": {"a": 12.531, "b": 5.896, "c": 7.314, "beta": 107.08}, "sites": [["Gd", "2a", 0, 0, 0], ["Gd", "4i", 0.3028, 0, 0.1419], ["Gd", "4i", 0.3068, 0, 0.6657], ["Pd", "4h", 0, 0.2471, 0.5], ["O", "4i", 0.0001, 0, 0.6816], ["O", "4i", 0.4998, 0, 0.3151], ["O", "8j", 0.1525, 0.2492, 0.0741], ["O", "8j", 0.1646, 0.262, 0.5829]], "relaxed_in": "r²SCAN", "starting_structure": "a guess, made by putting other elements into another crystal's structure, and relaxing or resizing it with learned potentials"}, "values": {"magnetic_order": "ferromagnetic", "kind_of_order_is_decided_in_this_method": false, "net_moment_μB_per_formula_unit": 34.0, "magnetisation_T": 1.53, "site_moments_μB": {"Gd1": 6.86, "Gd2": 6.86, "Gd3": 6.85, "Pd": -0.09, "O1": -0.06, "O3": -0.07, "O4": -0.1}, "spin_polarisation_at_fermi_level_percent": 98, "whole_band_gap_of_the_insulating_spin_eV": 1.98, "list_of_orders": [{"order": "parallel spins", "energy_meV_per_magnetic_atom": 0}, {"order": "spins opposed in none of the Gd2–Gd3 pairs at 3.50 Å, none of the Gd2–Gd2 pairs at 3.62 Å, all of the Gd1–Gd2 pairs at 3.63 Å and none of the Gd2–Gd3 pairs at 4.68 Å", "energy_meV_per_magnetic_atom": 1.3}, {"order": "spins opposed in none of the Gd2–Gd3 pairs at 3.50 Å, all of the Gd2–Gd2 pairs at 3.62 Å, all of the Gd1–Gd2 pairs at 3.63 Å and none of the Gd2–Gd3 pairs at 4.68 Å", "energy_meV_per_magnetic_atom": 5.4}, {"order": "spins opposed in all of the Gd2–Gd3 pairs at 3.50 Å, none of the Gd2–Gd2 pairs at 3.62 Å, all of the Gd1–Gd2 pairs at 3.63 Å and all of the Gd2–Gd3 pairs at 4.68 Å", "energy_meV_per_magnetic_atom": 6.5}]}, "ground_state": {"method": "r²SCAN", "program": "dft", "energy_above_hull_meV_per_atom": 26}, "notes_on_the_results": {"notes": ["By their coarse meshes of k-points, the list's energies can be several meV off.", "The magnetic order is undecided, since the lowest states are too close to rank with confidence. One of them has a net moment of 20.0 μB per formula unit, and the values are for another. The pairs that O bridges at over 140° are Gd–O–Gd at 4.68 Å (153°).", "This is the lowest state found from 13 collinear starts. The list's distances and energies, per Gd, are from rougher runs with fewer k-points, on the structure relaxed from parallel spins. With the two compared states relaxed and with the full k-points, the best other state lies 0.8 meV per Gd higher. The list leaves out further states, from +5.6 up.", "It is a half-metal, with its gap in the minority spin."]}}